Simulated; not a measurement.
{"series": "Adsorption of SiF2 on α-Al₂O₃(0001)", "what_changes": "how the surface is ended", "about": "These values are gathered from the members' own records, and the series may have further members that aren't given here. A pair of members is compared in the methods that have both. The methods disagree on it if two put it in opposite orders, each by more than any stated margin, and it's otherwise too close to tell if one is within that margin. Signs are counted likewise. A percentage is null where the mean size is within the margin. Agreement between methods doesn't show that they're right.", "quantities": [{"quantity": "adsorption energy, in eV", "methods_and_checks": ["Plane-wave PAW DFT, with one adsorbate in a periodic slab's cell. A learned potential proposed the poses, r²SCAN+rVV10 relaxed the best, and the other functionals took its lowest structure, which they relaxed again on metals and left as it was elsewhere, so another form may be lower in them. Each value is for the lowest structure found in which the adsorbate stays whole, counted from the clean slab and the free adsorbate, and is negative for binding. A member that reacted in every start, or in effect in its lowest structure, is missing. Reactions weren't searched for and no barrier was calculated, so a member with no remark on a lower product may be only metastable too. Members can also differ in their cell, as each one's coverage shows, and unlike surfaces in their slab's thickness and in how fully they're ended."], "members": [{"member": "bare α-Al₂O₃(0001)", "note": "0.7 per nm²; Si bonded to the surface's O at 1.77 Å, with 1 Si–F bond much stretched; the search also met a lower product of a reaction, at -3.72 eV in r²SCAN+rVV10; its class is unchecked against measurements; its own record has a doubt", "r²SCAN+rVV10": -2.1, "rev-vdW-DF2": -1.82, "RPBE-D3": -1.67, "HSE06-D3": -2.0, "ωB97M-V": -1.9}, {"member": "fluorinated α-Al₂O₃(0001), with 15.3 bridging F per nm²", "note": "0.7 per nm²; no bond to the surface; its class is unchecked against measurements", "r²SCAN+rVV10": -0.25, "rev-vdW-DF2": -0.18, "RPBE-D3": -0.22, "HSE06-D3": -0.3, "ωB97M-V": -0.24}, {"member": "hydroxylated α-Al₂O₃(0001), with 15.3 bridging OH per nm²", "note": "0.7 per nm²; Si bonded to the surface's O at 1.85 Å, hydrogen-bonded; its class is unchecked against measurements", "r²SCAN+rVV10": -1.52, "rev-vdW-DF2": -1.27, "RPBE-D3": -1.23, "HSE06-D3": -1.56, "ωB97M-V": -1.36}], "agreement": {"margin": 0.05, "all methods": {"on_each_member's_sign": {"agree": 3, "disagree": 0}, "on_each_pair's_order": {"agree": 3, "disagree": 0}}, "rev-vdW-DF2 against r²SCAN+rVV10": {"on_each_member's_sign": {"agree": 3, "disagree": 0}, "on_each_pair's_order": {"agree": 3, "disagree": 0}, "mean_difference": 0.2, "mean_absolute_difference_as_percent_of_the_mean_size": 15.5, "mean_absolute_difference_in_changes_between_members_as_percent_of_their_mean_size": 11.4}, "RPBE-D3 against r²SCAN+rVV10": {"on_each_member's_sign": {"agree": 3, "disagree": 0}, "on_each_pair's_order": {"agree": 3, "disagree": 0}, "mean_difference": 0.25, "mean_absolute_difference_as_percent_of_the_mean_size": 19.4, "mean_absolute_difference_in_changes_between_members_as_percent_of_their_mean_size": 21.6}, "HSE06-D3 against r²SCAN+rVV10": {"on_each_member's_sign": {"agree": 3, "disagree": 0}, "on_each_pair's_order": {"agree": 3, "disagree": 0}, "mean_difference": 0.00333, "mean_absolute_difference_as_percent_of_the_mean_size": 4.9, "mean_absolute_difference_in_changes_between_members_as_percent_of_their_mean_size": 8.1}, "ωB97M-V against r²SCAN+rVV10": {"on_each_member's_sign": {"agree": 3, "disagree": 0}, "on_each_pair's_order": {"agree": 3, "disagree": 0}, "mean_difference": 0.123, "mean_absolute_difference_as_percent_of_the_mean_size": 9.6, "mean_absolute_difference_in_changes_between_members_as_percent_of_their_mean_size": 10.3}}}]}